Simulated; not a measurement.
{"series": "Wet etching by water, helped by H₃PO₄, with 3 further water molecules: SiF₂ in a ring of O and SiH₂", "what_changes": "the ring's size", "about": "These values are gathered from the members' own records, and the series may have further members that aren't given here. A pair of members is compared in the methods that have both. The methods disagree on it if two put it in opposite orders, each by more than any stated margin, and it's otherwise too close to tell if one is within that margin. Signs are counted likewise. A percentage is null where the mean size is within the margin. Agreement between methods doesn't show that they're right.", "quantities": [{"quantity": "the free-energy barrier at 25 °C, in kJ/mol, as the largest rise from the separate reactants, their complex or an intermediate", "methods_and_checks": ["Each cluster is a free molecule, whose name gives the bond that breaks after a dash, or as atoms 1 and 2 of its SMILES, and one step's rate isn't a film's etch rate. The functionals' values are def2-TZVPD single points by PySCF 2.15.1, in SMD water unless another continuum is named, on B3LYP-D4's structures, which a learned potential proposed, and with B3LYP-D4's vibrations. Any CCSD(T) is Psi4 1.11's DLPNO, with MP2's correction to the basis limit and ωB97M-V's solvation. The separate reactants are the cluster alone, and the etchant with its waters, each at 1 mol/L but for water, which is pure. Every method's barrier is along the path whose top is the lowest found by ωB97M-V, though it may start from a minimum beside that path, and every method's highest free energy is on that same path, which needn't be the lowest by the other methods. These calculations missed their check against measurements. ωB97M-V's barriers are 13 kJ/mol (17%) off on average for molecules in water, and order 49 of 53 clearly different pairs rightly, but its differences are about as far off as the measured ones are large. Against films' etch rates it's 27 kJ/mol (30%) off for Si, Ge and their compounds, and 44 (54%) too low for metals' oxides. It orders only 24 of 35 clear pairs of films rightly, and wrongly makes nitride faster than silica in dilute HF, and Ge slower than Si in H₂O₂.", "Water's own path also runs in such a bath, so a barrier above water's doesn't mean that this etchant slows the step."], "members": [{"member": "SiF₂–O in the ring SiF₂O(SiH₂O)", "note": "Associative. Its record lists a doubt.", "ωB97M-V": 29.7, "PBE0-D3(BJ)": 26.0, "r²SCAN-D4": 25.0, "LC-ωPBE-D3(BJ)": 28.3, "ωB97M-V in C-PCM": 29.3}, {"member": "SiF₂–O in the ring SiF₂O(SiH₂O)₃", "note": "Associative.", "ωB97M-V": 53.4, "PBE0-D3(BJ)": 52.4, "r²SCAN-D4": 47.1, "LC-ωPBE-D3(BJ)": 47.8, "ωB97M-V in C-PCM": 57.0}, {"member": "SiF₂–O in the ring SiF₂O(SiH₂O)₄", "note": "Associative.", "ωB97M-V": 60.2, "PBE0-D3(BJ)": 57.6, "r²SCAN-D4": 51.5, "LC-ωPBE-D3(BJ)": 57.8, "ωB97M-V in C-PCM": 70.3}], "agreement": {"margin": 4.0, "all methods": {"on_each_member's_sign": {"agree": 3, "disagree": 0}, "on_each_pair's_order": {"agree": 3, "disagree": 0}}, "PBE0-D3(BJ) against ωB97M-V": {"on_each_member's_sign": {"agree": 3, "disagree": 0}, "on_each_pair's_order": {"agree": 3, "disagree": 0}, "mean_difference": -2.43, "mean_absolute_difference_as_percent_of_the_mean_size": 5.1, "mean_absolute_difference_in_changes_between_members_as_percent_of_their_mean_size": 8.9}, "r²SCAN-D4 against ωB97M-V": {"on_each_member's_sign": {"agree": 3, "disagree": 0}, "on_each_pair's_order": {"agree": 3, "disagree": 0}, "mean_difference": -6.57, "mean_absolute_difference_as_percent_of_the_mean_size": 13.7, "mean_absolute_difference_in_changes_between_members_as_percent_of_their_mean_size": 13.1}, "LC-ωPBE-D3(BJ) against ωB97M-V": {"on_each_member's_sign": {"agree": 3, "disagree": 0}, "on_each_pair's_order": {"agree": 3, "disagree": 0}, "mean_difference": -3.13, "mean_absolute_difference_as_percent_of_the_mean_size": 6.6, "mean_absolute_difference_in_changes_between_members_as_percent_of_their_mean_size": 13.8}, "ωB97M-V in C-PCM against ωB97M-V": {"on_each_member's_sign": {"agree": 3, "disagree": 0}, "on_each_pair's_order": {"agree": 3, "disagree": 0}, "mean_difference": 4.43, "mean_absolute_difference_as_percent_of_the_mean_size": 9.8, "mean_absolute_difference_in_changes_between_members_as_percent_of_their_mean_size": 34.4}}}, {"quantity": "the path's highest free energy above the separate reactants at 25 °C, in kJ/mol", "methods_and_checks": ["Each cluster is a free molecule, whose name gives the bond that breaks after a dash, or as atoms 1 and 2 of its SMILES, and one step's rate isn't a film's etch rate. The functionals' values are def2-TZVPD single points by PySCF 2.15.1, in SMD water unless another continuum is named, on B3LYP-D4's structures, which a learned potential proposed, and with B3LYP-D4's vibrations. Any CCSD(T) is Psi4 1.11's DLPNO, with MP2's correction to the basis limit and ωB97M-V's solvation. The separate reactants are the cluster alone, and the etchant with its waters, each at 1 mol/L but for water, which is pure. Every method's barrier is along the path whose top is the lowest found by ωB97M-V, though it may start from a minimum beside that path, and every method's highest free energy is on that same path, which needn't be the lowest by the other methods. These calculations missed their check against measurements. ωB97M-V's barriers are 13 kJ/mol (17%) off on average for molecules in water, and order 49 of 53 clearly different pairs rightly, but its differences are about as far off as the measured ones are large. Against films' etch rates it's 27 kJ/mol (30%) off for Si, Ge and their compounds, and 44 (54%) too low for metals' oxides. It orders only 24 of 35 clear pairs of films rightly, and wrongly makes nitride faster than silica in dilute HF, and Ge slower than Si in H₂O₂.", "Water's own path also runs in such a bath, so a barrier above water's doesn't mean that this etchant slows the step."], "members": [{"member": "SiF₂–O in the ring SiF₂O(SiH₂O)", "ωB97M-V": 29.7, "PBE0-D3(BJ)": 26.0, "r²SCAN-D4": 25.0, "LC-ωPBE-D3(BJ)": 28.3, "ωB97M-V in C-PCM": 29.3}, {"member": "SiF₂–O in the ring SiF₂O(SiH₂O)₃", "ωB97M-V": 53.4, "PBE0-D3(BJ)": 52.4, "r²SCAN-D4": 47.1, "LC-ωPBE-D3(BJ)": 47.8, "ωB97M-V in C-PCM": 57.0}, {"member": "SiF₂–O in the ring SiF₂O(SiH₂O)₄", "ωB97M-V": 60.2, "PBE0-D3(BJ)": 57.6, "r²SCAN-D4": 51.5, "LC-ωPBE-D3(BJ)": 57.8, "ωB97M-V in C-PCM": 70.3}], "agreement": {"margin": 4.0, "all methods": {"on_each_member's_sign": {"agree": 3, "disagree": 0}, "on_each_pair's_order": {"agree": 3, "disagree": 0}}, "PBE0-D3(BJ) against ωB97M-V": {"on_each_member's_sign": {"agree": 3, "disagree": 0}, "on_each_pair's_order": {"agree": 3, "disagree": 0}, "mean_difference": -2.43, "mean_absolute_difference_as_percent_of_the_mean_size": 5.1, "mean_absolute_difference_in_changes_between_members_as_percent_of_their_mean_size": 8.9}, "r²SCAN-D4 against ωB97M-V": {"on_each_member's_sign": {"agree": 3, "disagree": 0}, "on_each_pair's_order": {"agree": 3, "disagree": 0}, "mean_difference": -6.57, "mean_absolute_difference_as_percent_of_the_mean_size": 13.7, "mean_absolute_difference_in_changes_between_members_as_percent_of_their_mean_size": 13.1}, "LC-ωPBE-D3(BJ) against ωB97M-V": {"on_each_member's_sign": {"agree": 3, "disagree": 0}, "on_each_pair's_order": {"agree": 3, "disagree": 0}, "mean_difference": -3.13, "mean_absolute_difference_as_percent_of_the_mean_size": 6.6, "mean_absolute_difference_in_changes_between_members_as_percent_of_their_mean_size": 13.8}, "ωB97M-V in C-PCM against ωB97M-V": {"on_each_member's_sign": {"agree": 3, "disagree": 0}, "on_each_pair's_order": {"agree": 3, "disagree": 0}, "mean_difference": 4.43, "mean_absolute_difference_as_percent_of_the_mean_size": 9.8, "mean_absolute_difference_in_changes_between_members_as_percent_of_their_mean_size": 34.4}}}]}